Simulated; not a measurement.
{"subject": "Diffusion of Al in place of Ta, with one Ta vacancy, along the (0001) twin boundary of TaN (WC type)", "series": ["Vacancies, alone or with a guest, diffusing along the (0001) twin boundary of TaN (WC type), in which the moving element changes", "Diffusion of Al in place of Ta, with one Ta vacancy, along grain boundaries of TaN (WC type), in which the boundary changes"], "method": "Plane-wave PAW r²SCAN, at a cutoff of 510 eV, with no spin–orbit coupling, zero-point energy, tunnelling or entropy. The periodic cell has 144 sites and one defect, 8.8 Å from its images. Its size is fixed, as are the atoms at its second boundary, 11.5 Å away. The perfect crystal's cell has 128 sites, and meshes that are about as dense. A learned potential proposed the defect's forms and the hops between them, some of several atoms at once, within about 4.5 Å of the boundary. An optimiser of ours then relaxed on r²SCAN's forces the forms that might be lowest, and the forms and saddles of the lowest routes, aiming at 0.03 eV/Å, on 6 k-points and with a Gaussian smearing of 0.25 eV. Those runs had no spin. Hops in which atoms pass from site to site in a ring round the cell were left out. Each relaxed hop was traced from end to end, in steps that move no atom by more than about 1 Å, so a short one may have no points but its ends and its top. No frequencies were calculated. Each energy is a single point on 39 k-points, with a search for lower electronic states, extrapolated from a smearing of 0.15 eV. There the program solves a few k-points and interpolates to the rest, and the search's trials take a coarser mesh. The other methods are such single points on r²SCAN's deciding structures, on 39 k-points, scaled to their own volume of TaN: PBEsol (480 eV, lengths × 0.9954) and RPBE (480 eV, lengths × 1.0098). Lengths, charges and moments are r²SCAN's. A route is a chain of hops that carries Al on without end, at least partly along the named direction, and its migration barrier is its highest point over that defect's lowest form. A guest and its vacancy or extra atom travel together, within about half the cell's width, so routes on which they part are left out. Of the host's atoms only Ta was sent from site to site, so forms and routes with antisites weren't sought, though any that turned up count. They could raise or lower the barrier. Each migration barrier counts from the lowest state in its own cell, so where the boundary binds the mover it can have a higher one than the crystal and still carry more.", "known_errors": "In random cases without a gap, a second search, twice as hard and on another potential, changed the easiest direction's value by 0.03 eV on average (2% of the mean value), and by over 0.1 eV in 4 of 32, and the other direction's by 0.02 eV on average (1% of the mean value), and by over 0.1 eV in 3 of 32. In tests, mostly of metals' grain boundaries, a new search in a cell of about twice the area changed the easiest direction's value by 0.15 eV on average (8% of the mean value), and by over 0.1 eV in 7 of 12, and the other direction's by 0.13 eV on average (6% of the mean value), and by over 0.1 eV in 3 of 11. One ordered boundary or interface at 0 K isn't a real one, which is more disordered and has many routes.", "lab_check": "Too few measurements could be compared to pass or fail our migration barriers in conducting compounds. The mean error of r²SCAN was 1.56 eV for 3 loosely measured activation energies of guests in films of TiN (205% of their size, with all of ours too high). Such measurements disagree widely, and a film may have open gaps between its grains.", "clean_boundary": {"method": "r²SCAN", "crystal": "WC type", "disorientation_deg": 60.0, "energy_J_m2": 0.287, "excess_volume_A": -0.07, "roomiest_hole_radius_A": 1.84, "roomiest_hole_radius_in_the_bulk_A": 1.84, "repeat_in_coincidence_cells": 1, "found_by": "A search of 1,372 trials on interatomic potentials, ranked by the learned PET-MAD, varied the grains' slide, the boundary's number of atoms and its repeat, at the crystal's composition. r²SCAN relaxed the lowest candidates, and this is the lowest of those that ended soundly, or the simplest that ties with it."}, "doubts": ["Some of these results are doubtful; see the notes after them."], "in_the_perfect_crystal": [{"defect": "Al in place of Ta, with one Ta vacancy", "searched": {"PET-MAD": {"starts": 41, "forms": 24, "paths": 173}, "r²SCAN": {"forms": 8, "paths": 3, "further_tops_looked_at": 4}}, "forms": [{"form": "A", "Al": {"neighbours_A": {"N": [1.85, 1.85, 1.85]}, "next_atom_beyond_those_A": 3.12, "Voronoi_volume_A3": 13.0, "from_the_nearest_Ta_site_A": 1.1, "Bader_charge_e": 2.37, "moment_muB": -0.0}, "emptiest_Ta_site_before_it_was_emptied": {"neighbours_A": {"N": [2.23, 2.23, 2.23, 2.23, 2.23, 2.23]}, "next_atom_beyond_those_A": 2.88, "Voronoi_volume_A3": 10.8}, "nearest_atom_to_that_site_now_A": 1.79, "Al_to_that_A": 1.79, "over_the_lowest_form_eV": {"r²SCAN": 0.0}}, {"form": "B", "Al": {"neighbours_A": {"N": [2.14, 2.14, 2.22, 2.22, 2.28, 2.28]}, "next_atom_beyond_those_A": 2.79, "Voronoi_volume_A3": 10.7, "from_the_nearest_Ta_site_A": 0.14, "Bader_charge_e": 2.4}, "emptiest_Ta_site_before_it_was_emptied": {"neighbours_A": {"N": [2.23, 2.23, 2.23, 2.23, 2.23, 2.23]}, "next_atom_beyond_those_A": 2.88, "Voronoi_volume_A3": 10.8}, "nearest_atom_to_that_site_now_A": 2.32, "Al_to_that_A": 3.03, "over_the_lowest_form_eV": {"r²SCAN": 0.05}}], "main_hops": [{"hop": 1, "between_forms": ["B", "B"], "atoms_that_move_A": [["Al", 3.13]], "Al_at_the_top": {"neighbours_A": {"N": [1.83, 1.83]}, "next_atom_beyond_those_A": 2.47, "Voronoi_volume_A3": 12.4, "Bader_charge_e": 2.26, "moment_muB": 0.07}, "top_over_its_two_ends_eV": {"r²SCAN": [1.14, 1.14]}, "top_over_the_lowest_form_eV": {"r²SCAN": 1.19}}, {"hop": 2, "between_forms": ["B", "B"], "atoms_that_move_A": [["Ta", 2.77]], "Ta_at_the_top": {"neighbours_A": {"N": [1.94, 1.94]}, "next_atom_beyond_those_A": 2.55, "Voronoi_volume_A3": 12.9, "Bader_charge_e": 1.95, "moment_muB": 0.21}, "top_over_its_two_ends_eV": {"r²SCAN": [3.34, 3.34]}, "top_over_the_lowest_form_eV": {"r²SCAN": 3.39}}], "lowest_route_in_any_direction": {"hops_in_a_repeat": 4, "repeat_A": 2.94, "highest_hop": 2, "migration_barrier_eV": {"r²SCAN": 3.39, "PBEsol": 3.39, "RPBE": 3.16}}}], "at_the_boundary": [{"defect": "Al in place of Ta, with one Ta vacancy", "searched": {"PET-MAD": {"starts": 49, "forms": 31, "paths": 223}, "r²SCAN": {"forms": 10, "paths": 3, "further_tops_looked_at": 12}}, "forms": [{"form": "A", "Al": {"height_A": 1.43, "neighbours_A": {"N": [2.11, 2.13, 2.17, 2.18, 2.22, 2.24]}, "next_atom_beyond_those_A": 2.76, "Voronoi_volume_A3": 10.4, "from_the_nearest_Ta_site_A": 0.1, "Bader_charge_e": 2.44, "moment_muB": 0.04}, "emptiest_Ta_site_before_it_was_emptied": {"height_A": 1.41, "neighbours_A": {"N": [2.21, 2.21, 2.21, 2.22, 2.22, 2.22]}, "next_atom_beyond_those_A": 2.88, "Voronoi_volume_A3": 10.7}, "nearest_atom_to_that_site_now_A": 2.25, "Al_to_that_A": 2.92, "over_the_lowest_form_eV": {"r²SCAN": 0.0}}], "main_hops": [{"hop": 1, "between_forms": ["A", "A"], "atoms_that_move_A": [["Al", 2.9]], "Al_at_the_top": {"height_A": 1.54, "neighbours_A": {"N": [1.79, 1.85]}, "next_atom_beyond_those_A": 2.47, "Voronoi_volume_A3": 11.9, "Bader_charge_e": 2.32, "moment_muB": 0.13}, "top_over_its_two_ends_eV": {"r²SCAN": [1.06, 1.06]}, "top_over_the_lowest_form_eV": {"r²SCAN": 1.06}}, {"hop": 2, "between_forms": ["A", "A"], "atoms_that_move_A": [["Ta", 2.82]], "Ta_at_the_top": {"height_A": 1.54, "neighbours_A": {"N": [1.95, 1.98]}, "next_atom_beyond_those_A": 2.28, "Voronoi_volume_A3": 11.9, "Bader_charge_e": 2.07, "moment_muB": 0.01}, "top_over_its_two_ends_eV": {"r²SCAN": [3.46, 3.46]}, "top_over_the_lowest_form_eV": {"r²SCAN": 3.46}}], "lowest_route_along_[11-20]": {"hops_in_a_repeat": 5, "repeat_A": {"[11-20]": 2.94, "[-1100]": 0.0}, "highest_hop": 2, "migration_barrier_eV": {"r²SCAN": 3.46, "PBEsol": 3.52, "RPBE": 3.26}}, "lowest_route_along_[-1100]": {"hops_in_a_repeat": 5, "repeat_A": {"[11-20]": 1.47, "[-1100]": 2.54}, "highest_hop": 2, "migration_barrier_eV": {"r²SCAN": 3.46, "PBEsol": 3.52, "RPBE": 3.26}}}], "result": {"in the perfect crystal": {"migration_barrier_eV": {"r²SCAN": 3.39, "PBEsol": 3.39, "RPBE": 3.16}}, "along [11-20]": {"migration_barrier_eV": {"r²SCAN": 3.46, "PBEsol": 3.52, "RPBE": 3.26}}, "along [-1100]": {"migration_barrier_eV": {"r²SCAN": 3.46, "PBEsol": 3.52, "RPBE": 3.26}}, "segregation_energy_eV_negative_if_bound": {"r²SCAN": -1.31, "PBEsol": -1.42, "RPBE": -1.33}, "easiest_top_over_the_lowest_state_in_the_perfect_crystal_eV": {"r²SCAN": 2.14, "PBEsol": 2.1, "RPBE": 1.93}, "easiest_direction_less_the_perfect_crystal_eV": {"r²SCAN": 0.07, "PBEsol": 0.12, "RPBE": 0.09}, "agreement": "The methods agree on the sign. In r²SCAN, PBEsol and RPBE the migration barrier is higher along the boundary. They span 0.05 eV, or 42% of the largest.", "with_the_segregation_energy_counted": {"about": "That difference plus the segregation energy is the change in the activation energy of the flux that this defect carries, while it's dilute and in equilibrium with the perfect crystal. A strongly bound one soon fills its sites, and then gains less. Another defect may carry more.", "easiest_direction_less_the_perfect_crystal_eV": {"r²SCAN": -1.25, "PBEsol": -1.3, "RPBE": -1.23}, "agreement": "The methods agree on the sign. In r²SCAN, PBEsol and RPBE that flux has a lower activation energy along the boundary. They span 0.07 eV, or 5% of the largest."}, "log10_rates": {"about": "The common logarithm of (kT/h) exp(−E/kT), per second, with that migration barrier as E. The prefactor is assumed, and entropies and correlation are left out, so it may be off by a few powers of ten. It's for a defect that is already there.", "at_100_C": {"easiest direction": {"r²SCAN": -33.8, "PBEsol": -34.7, "RPBE": -31.1, "spread": 3.6}, "perfect crystal": {"r²SCAN": -32.9, "PBEsol": -32.9, "RPBE": -29.8, "spread": 3.1}}, "at_400_C": {"easiest direction": {"r²SCAN": -12.8, "PBEsol": -13.2, "RPBE": -11.3, "spread": 1.9}, "perfect crystal": {"r²SCAN": -12.2, "PBEsol": -12.2, "RPBE": -10.5, "spread": 1.7}}}}, "structures": {"of": "Al in place of Ta, with one Ta vacancy, at the boundary, relaxed in r²SCAN", "cell_A": [[8.8095, 0.0, 0.0], [-4.4048, 7.6293, 0.0], [0.0, 0.0, 22.9387]], "boundary_at_z_A": 11.47, "symbols": "N N N N N N N N N Ta Ta Ta Ta Ta Ta Ta Ta Ta Ta Ta Ta Ta Ta Ta Ta Ta Ta N N N N N N N N N N N N N N N N N N N N N N N N N N N N N N N N N N N N N N N N N N N N N N N N N N N N N N N N N N N N N N N Ta Ta Ta Ta Ta Ta Ta Ta Ta Ta Ta Ta Ta Ta Ta Ta Ta Ta Ta Ta Ta Ta Ta Ta Ta Ta Ta Ta Ta Ta Ta Ta Ta Ta Ta Ta Ta Ta Ta Ta Ta Ta Ta Ta Ta Ta Ta Ta Ta Ta Ta Ta Al", "lowest_form_A": [[0.73, 1.27, 0.0], [-0.73, 3.82, 0.0], [-2.2, 6.36, 0.0], [3.67, 1.27, 0.0], [2.2, 3.82, 0.0], [0.73, 6.36, 0.0], [6.61, 1.27, 0.0], [5.14, 3.82, 0.0], [3.67, 6.36, 0.0], [-0.73, 2.12, 1.41], [2.2, 0.42, 21.53], [-2.2, 4.66, 1.41], [0.73, 2.97, 21.53], [-3.67, 7.2, 1.41], [-0.73, 5.51, 21.53], [2.2, 2.12, 1.41], [5.14, 0.42, 21.53], [0.73, 4.66, 1.41], [3.67, 2.97, 21.53], [-0.73, 7.2, 1.41], [2.2, 5.51, 21.53], [5.14, 2.12, 1.41], [8.07, 0.42, 21.53], [3.67, 4.66, 1.41], [6.61, 2.97, 21.53], [2.2, 7.2, 1.41], [5.14, 5.51, 21.53], [0.73, 1.27, 2.86], [0.73, 1.27, 5.74], [0.72, 1.28, 8.62], [0.72, 1.27, 11.44], [0.72, 1.26, 14.3], [0.73, 1.27, 17.18], [0.73, 1.27, 20.08], [-0.74, 3.82, 2.86], [-0.74, 3.82, 5.77], [-0.65, 3.75, 8.6], [-0.68, 3.74, 11.46], [-0.74, 3.81, 14.28], [-0.74, 3.81, 17.18], [-0.73, 3.81, 20.08], [-2.2, 6.35, 2.86], [-2.2, 6.35, 5.76], [-2.2, 6.46, 8.6], [-2.2, 6.42, 11.47], [-2.2, 6.35, 14.28], [-2.2, 6.36, 17.18], [-2.2, 6.36, 20.08], [3.67, 1.27, 2.85], [3.67, 1.27, 5.74], [3.68, 1.27, 8.62], [3.69, 1.26, 11.44], [3.68, 1.27, 14.3], [3.67, 1.27, 17.19], [3.67, 1.27, 20.08], [2.2, 3.82, 2.86], [2.2, 3.82, 5.74], [2.21, 3.82, 8.62], [2.2, 3.83, 11.44], [2.2, 3.82, 14.3], [2.2, 3.81, 17.19], [2.2, 3.81, 20.08], [0.73, 6.36, 2.86], [0.74, 6.36, 5.74], [0.72, 6.35, 8.64], [0.74, 6.35, 11.44], [0.73, 6.35, 14.29], [0.73, 6.36, 17.18], [0.73, 6.36, 20.08], [6.61, 1.27, 2.86], [6.61, 1.27, 5.75], [6.61, 1.3, 8.66], [6.63, 1.3, 11.41], [6.61, 1.28, 14.28], [6.61, 1.27, 17.18], [6.61, 1.27, 20.08], [5.14, 3.82, 2.86], [5.15, 3.82, 5.76], [5.06, 3.76, 8.6], [5.08, 3.77, 11.48], [5.14, 3.82, 14.28], [5.14, 3.81, 17.18], [5.14, 3.81, 20.08], [3.67, 6.36, 2.86], [3.67, 6.36, 5.74], [3.69, 6.35, 8.65], [3.67, 6.35, 11.44], [3.68, 6.35, 14.29], [3.67, 6.36, 17.18], [3.67, 6.36, 20.08], [-0.74, 2.12, 4.31], [-0.73, 2.12, 7.21], [2.2, 0.43, 12.86], [2.2, 0.42, 15.74], [2.2, 0.42, 18.64], [-2.2, 4.66, 4.33], [-2.2, 4.66, 7.33], [0.74, 2.96, 12.86], [0.73, 2.96, 15.74], [0.73, 2.97, 18.64], [-3.67, 7.2, 4.3], [-3.66, 7.22, 7.2], [-3.61, 7.22, 10.07], [-0.74, 5.5, 12.79], [-0.74, 5.51, 15.72], [-0.73, 5.51, 18.63], [2.2, 2.12, 4.3], [2.2, 2.12, 7.18], [2.2, 2.13, 10.05], [5.14, 0.42, 12.85], [5.14, 0.42, 15.73], [5.14, 0.42, 18.64], [0.73, 4.66, 4.3], [0.73, 4.65, 7.2], [0.68, 4.59, 10.06], [3.67, 2.96, 12.87], [3.67, 2.97, 15.74], [3.67, 2.97, 18.64], [-0.74, 7.2, 4.3], [-0.74, 7.21, 7.19], [-0.76, 7.2, 10.06], [2.2, 5.51, 12.86], [2.2, 5.51, 15.74], [2.2, 5.51, 18.64], [5.14, 2.12, 4.3], [5.13, 2.12, 7.19], [5.12, 2.13, 10.06], [8.07, 0.43, 12.84], [8.07, 0.42, 15.73], [8.08, 0.42, 18.63], [3.67, 4.66, 4.3], [3.67, 4.65, 7.19], [3.69, 4.63, 10.06], [6.61, 2.98, 12.79], [6.61, 2.97, 15.72], [6.61, 2.97, 18.63], [2.2, 7.21, 4.3], [2.2, 7.21, 7.2], [2.21, 7.2, 10.05], [5.15, 5.5, 12.8], [5.14, 5.51, 15.72], [5.14, 5.51, 18.63], [-0.66, 2.18, 10.04]], "top_of_the_easiest_route_A": [[0.73, 1.27, 0.0], [-0.73, 3.82, 0.0], [-2.2, 6.36, 0.0], [3.67, 1.27, 0.0], [2.2, 3.82, 0.0], [0.73, 6.36, 0.0], [6.61, 1.27, 0.0], [5.14, 3.82, 0.0], [3.67, 6.36, 0.0], [-0.73, 2.12, 1.41], [2.2, 0.42, 21.53], [-2.2, 4.66, 1.41], [0.73, 2.97, 21.53], [-3.67, 7.2, 1.41], [-0.73, 5.51, 21.53], [2.2, 2.12, 1.41], [5.14, 0.42, 21.53], [0.73, 4.66, 1.41], [3.67, 2.97, 21.53], [-0.73, 7.2, 1.41], [2.2, 5.51, 21.53], [5.14, 2.12, 1.41], [8.07, 0.42, 21.53], [3.67, 4.66, 1.41], [6.61, 2.97, 21.53], [2.2, 7.2, 1.41], [5.14, 5.51, 21.53], [0.73, 1.26, 2.86], [0.74, 1.25, 5.74], [0.73, 1.28, 8.65], [0.69, 1.32, 11.4], [0.73, 1.3, 14.29], [0.73, 1.28, 17.18], [0.73, 1.28, 20.08], [-0.74, 3.81, 2.86], [-0.74, 3.8, 5.75], [-0.74, 3.65, 8.49], [-0.73, 3.79, 11.53], [-0.74, 3.83, 14.3], [-0.73, 3.83, 17.19], [-0.73, 3.82, 20.08], [-2.2, 6.35, 2.86], [-2.2, 6.34, 5.76], [-2.11, 6.36, 8.68], [-2.15, 6.37, 11.45], [-2.21, 6.38, 14.29], [-2.2, 6.37, 17.19], [-2.2, 6.36, 20.08], [3.67, 1.27, 2.86], [3.67, 1.26, 5.74], [3.67, 1.34, 8.59], [3.67, 1.38, 11.48], [3.67, 1.28, 14.31], [3.67, 1.28, 17.19], [3.67, 1.28, 20.08], [2.2, 3.81, 2.86], [2.2, 3.81, 5.75], [2.26, 3.77, 8.57], [2.24, 3.82, 11.48], [2.2, 3.85, 14.3], [2.2, 3.83, 17.19], [2.2, 3.82, 20.08], [0.73, 6.35, 2.86], [0.73, 6.34, 5.76], [0.68, 6.37, 8.66], [0.68, 6.36, 11.43], [0.74, 6.38, 14.29], [0.74, 6.37, 17.19], [0.73, 6.36, 20.08], [6.61, 1.26, 2.86], [6.6, 1.25, 5.74], [6.62, 1.28, 8.66], [6.65, 1.32, 11.4], [6.61, 1.3, 14.29], [6.61, 1.28, 17.18], [6.61, 1.28, 20.08], [5.14, 3.81, 2.86], [5.14, 3.81, 5.75], [5.08, 3.77, 8.58], [5.1, 3.82, 11.48], [5.15, 3.85, 14.3], [5.14, 3.83, 17.19], [5.14, 3.82, 20.08], [3.67, 6.35, 2.86], [3.67, 6.35, 5.75], [3.68, 6.33, 8.67], [3.67, 6.37, 11.45], [3.67, 6.37, 14.29], [3.67, 6.37, 17.18], [3.67, 6.36, 20.08], [-0.74, 2.11, 4.3], [-0.74, 2.08, 7.17], [2.2, 0.45, 12.85], [2.2, 0.44, 15.74], [2.2, 0.43, 18.64], [-2.2, 4.65, 4.32], [-2.21, 4.64, 7.26], [0.74, 3.0, 12.83], [0.73, 2.98, 15.74], [0.73, 2.98, 18.64], [-3.67, 7.2, 4.31], [-3.66, 7.19, 7.21], [-3.62, 7.18, 10.07], [-0.74, 5.53, 12.85], [-0.73, 5.53, 15.74], [-0.73, 5.52, 18.64], [2.2, 2.11, 4.3], [2.2, 2.11, 7.18], [2.18, 2.2, 10.06], [5.14, 0.45, 12.85], [5.14, 0.44, 15.74], [5.14, 0.43, 18.64], [0.73, 4.65, 4.31], [0.75, 4.64, 7.24], [-0.58, 4.95, 9.93], [3.67, 3.0, 12.88], [3.67, 2.99, 15.74], [3.67, 2.98, 18.64], [-0.74, 7.2, 4.3], [-0.73, 7.2, 7.2], [-0.75, 7.46, 10.07], [2.19, 5.53, 12.82], [2.2, 5.53, 15.73], [2.2, 5.52, 18.64], [5.14, 2.11, 4.3], [5.13, 2.11, 7.18], [5.16, 2.2, 10.06], [8.07, 0.45, 12.84], [8.07, 0.44, 15.73], [8.08, 0.43, 18.64], [3.67, 4.66, 4.3], [3.67, 4.64, 7.2], [3.67, 4.6, 10.09], [6.6, 3.0, 12.83], [6.61, 2.98, 15.73], [6.61, 2.98, 18.64], [2.2, 7.2, 4.3], [2.19, 7.19, 7.21], [2.17, 7.18, 10.07], [5.15, 5.53, 12.82], [5.14, 5.53, 15.73], [5.14, 5.52, 18.64], [-0.73, 1.86, 10.0]]}, "notes_on_the_results": {"doubts": ["For Al in place of Ta, with one Ta vacancy, in the perfect crystal: the final single point at its lowest form is magnetic, which lowers it by 0.06 eV in r²SCAN, and it wasn't relaxed in that state.", "For Al in place of Ta, with one Ta vacancy, in the perfect crystal: the final single point at its highest point in any direction is magnetic, which lowers it by 0.09 eV in r²SCAN, and it wasn't relaxed in that state."]}, "run_times": ["search for forms and paths on the learned potential PET-MAD (143 atoms): 1,632 s on 16 vCPUs (AMD EPYC).", "r²SCAN relaxations of forms, paths and saddles in the DFT code, 8 runs (143 atoms): 17 to 115 s each on one H100.", "force constants on the learned potential PET-MAD, from which DFT's optimiser starts, 6 runs (143 atoms): 33 to 163 s each on 8 vCPUs (AMD EPYC, Intel Xeon).", "search for forms and paths on the learned potential PET-MAD, 13 runs (127 to 143 atoms): 2 to 1,757 s each on 8 vCPUs (AMD EPYC, Intel Xeon).", "r²SCAN single point, with a search for lower electronic states, in the DFT code, 7 runs (127 to 143 atoms): 59 to 169 s each on one H100.", "PBEsol stresses of the perfect crystal, for its lattice, in the DFT code (2 atoms): 7 s on 16 vCPUs (AMD EPYC).", "PBEsol single point, with a search for lower electronic states, in the DFT code, 5 runs (127 to 143 atoms): 27 to 42 s each on one H100.", "RPBE stresses of the perfect crystal, for its lattice, in the DFT code (2 atoms): 10 s on 16 vCPUs (AMD EPYC).", "RPBE single point, with a search for lower electronic states, in the DFT code, 5 runs (127 to 143 atoms): 33 to 104 s each on one H100.", "r²SCAN single point, with a search for lower electronic states, in the DFT code, 2 runs (128 to 144 atoms): 491 to 1,423 s each on 16 vCPUs (AMD EPYC, Intel Xeon).", "PBEsol single point, with a search for lower electronic states, in the DFT code, 2 runs (128 to 144 atoms): 308 to 869 s each on 16 vCPUs (AMD EPYC, Intel Xeon).", "RPBE single point, with a search for lower electronic states, in the DFT code, 2 runs (128 to 144 atoms): 261 to 375 s each on 16 vCPUs (AMD EPYC, Intel Xeon).", "r²SCAN relaxations of forms, paths and saddles in the DFT code, 16 runs (127 atoms): 226 to 2,984 s each on 8 vCPUs (AMD EPYC, AMD EPYC 9755, Intel Xeon)."]}